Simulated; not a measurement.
{"subject": "Diffusion of Mo's own atoms along the Σ3 (110) twist boundary of Mo (bcc)", "series": ["Solutes and the host's own atoms diffusing along the Σ3 (110) twist boundary of Mo (bcc), in which the moving element changes", "Diffusion of the host's own atoms along grain boundaries of Mo (bcc), in which the boundary changes", "Diffusion of the host's own atoms along the Σ3 (110) twist boundary of metals, in which the host changes"], "method": "Plane-wave PAW r²SCAN, at a cutoff of 450 eV, with no spin–orbit coupling, zero-point energy, tunnelling or entropy. The periodic cell has 156 sites and one defect, 9.5 Å from its images. Its size is fixed, as are the atoms at its second boundary, 15.6 Å away on one side and 13.5 Å on the other side. The perfect crystal's cell has 128 sites, and meshes that are about as dense. A learned potential proposed the defect's forms and the hops between them, some of several atoms at once, within about 4.5 Å of the boundary. An optimiser of ours then relaxed on r²SCAN's forces the forms that might be lowest, and the forms and saddles of the lowest routes, aiming at 0.03 eV/Å, on 4 k-points and with a Gaussian smearing of 0.25 eV. Those runs had no spin. Each relaxed hop was traced from end to end, in steps that move no atom by more than about 1 Å, so a short one may have no points but its ends and its top. No frequencies were calculated. Each energy is a single point on 23 k-points, with a search for lower electronic states, extrapolated from a smearing of 0.15 eV. There the program solves a few k-points and interpolates to the rest, and the search's trials take a coarser mesh. The other methods are such single points on r²SCAN's deciding structures, on 23 k-points, scaled to their own volume of Mo: PBEsol (300 eV, lengths × 0.9932) and RPBE (300 eV, lengths × 1.008). Lengths, charges and moments are r²SCAN's. A route is a chain of hops that carries the defect on without end, at least partly along the named direction, and its migration barrier is its highest point over that defect's lowest form. An activation energy adds the cost of forming that defect, with the host's atoms taken from or given to the perfect crystal.", "known_errors": "In random cases without a gap, a second search, twice as hard and on another potential, changed the easiest direction's value by 0.03 eV on average (2% of the mean value), and by over 0.1 eV in 4 of 32, and the other direction's by 0.02 eV on average (1% of the mean value), and by over 0.1 eV in 3 of 32. In tests, mostly of metals' grain boundaries, a new search in a cell of about twice the area changed the easiest direction's value by 0.15 eV on average (8% of the mean value), and by over 0.1 eV in 7 of 12, and the other direction's by 0.13 eV on average (6% of the mean value), and by over 0.1 eV in 3 of 11. One ordered boundary or interface at 0 K isn't a real one, which is more disordered and has many routes.", "lab_check": "This sort missed its lab check, of activation energies in metals. Differences between guests in one metal were off by 0.41 eV, or 148% of their measured size. Differences between metals' self-diffusion were off by 0.50 eV, or 54% of their measured size. Most guests' measurements are of the triple product, which includes segregation, and were compared with the route's top over the guest in the perfect crystal. The median of three of our higher-energy boundaries stood for a polycrystal. Each was taken in its easiest direction, though a real polycrystal needs the harder ones too.", "clean_boundary": {"method": "r²SCAN", "crystal": "bcc", "sigma": 3, "disorientation_deg": 60.0, "energy_J_m2": 0.673, "excess_volume_A": 0.07, "work_of_separation_J_m2": 5.39, "roomiest_hole_radius_A": 1.93, "roomiest_hole_radius_in_the_bulk_A": 1.76, "repeat_in_coincidence_cells": 1, "found_by": "A search of 2,604 trials on interatomic potentials, ranked by the learned PET-MAD, varied the grains' slide, the boundary's number of atoms and its repeat, at the crystal's composition. r²SCAN relaxed the lowest candidates, and this is the lowest of those that ended soundly, or the simplest that ties with it."}, "in_the_perfect_crystal": [{"defect": "the Mo vacancy", "searched": {"PET-MAD": {"starts": 5, "forms": 1, "paths": 2}, "r²SCAN": {"forms": 1, "paths": 1}}, "forms": [{"form": "A", "emptiest_Mo_site_before_it_was_emptied": {"neighbours_A": {"Mo": [2.73, 2.73, 2.73, 2.73, 2.73, 2.73, 2.73, 2.73, 3.15, 3.15, 3.15, 3.15, 3.15, 3.15]}, "next_atom_beyond_those_A": 4.46, "Voronoi_volume_A3": 15.6}, "nearest_atom_to_that_site_now_A": 2.71, "over_the_lowest_form_eV": {"r²SCAN": 0.0}}], "formation_energy_eV": {"r²SCAN": 3.06, "PBEsol": 2.98, "RPBE": 2.76}, "main_hops": [{"hop": 1, "between_forms": ["A", "A"], "atoms_that_move_A": [["Mo", 2.7]], "Mo_at_the_top": {"neighbours_A": {"Mo": [2.65, 2.65, 2.66, 2.68, 2.68, 2.69]}, "next_atom_beyond_those_A": 3.27, "Voronoi_volume_A3": 19.3, "Bader_charge_e": 0.13}, "top_over_its_two_ends_eV": {"r²SCAN": [1.35, 1.35]}, "top_over_the_lowest_form_eV": {"r²SCAN": 1.35}}], "lowest_route_in_any_direction": {"hops_in_a_repeat": 1, "repeat_A": 2.74, "highest_hop": 1, "migration_barrier_eV": {"r²SCAN": 1.35, "PBEsol": 1.24, "RPBE": 1.19}}}, {"defect": "the Mo interstitial", "searched": {"PET-MAD": {"starts": 39, "forms": 3, "paths": 282}, "r²SCAN": {"forms": 3, "paths": 6, "further_tops_looked_at": 29}}, "forms": [{"form": "A", "Mo_atom_farthest_off_a_site": {"neighbours_A": {"Mo": [2.22, 2.28, 2.49, 2.63, 2.63, 2.77, 2.78]}, "next_atom_beyond_those_A": 3.04, "Voronoi_volume_A3": 13.9, "from_the_nearest_Mo_site_A": 1.11, "Bader_charge_e": -0.23}, "host_atoms_well_off_their_sites": 2, "over_the_lowest_form_eV": {"r²SCAN": 0.0}}, {"form": "B", "Mo_atom_farthest_off_a_site": {"neighbours_A": {"Mo": [2.22, 2.28, 2.49, 2.63, 2.63, 2.77, 2.77]}, "next_atom_beyond_those_A": 3.03, "Voronoi_volume_A3": 13.9, "from_the_nearest_Mo_site_A": 1.11, "Bader_charge_e": -0.23}, "host_atoms_well_off_their_sites": 2, "over_the_lowest_form_eV": {"r²SCAN": 0.0}}], "formation_energy_eV": {"r²SCAN": 7.97, "PBEsol": 7.82, "RPBE": 7.41}, "main_hops": [{"hop": 1, "between_forms": ["A", "B"], "atoms_that_move_A": [["Mo", 0.72]], "Mo_at_the_top": {"neighbours_A": {"Mo": [2.25, 2.25, 2.54, 2.54, 2.7, 2.7, 2.85, 2.86]}, "next_atom_beyond_those_A": 3.25, "Voronoi_volume_A3": 13.9, "Bader_charge_e": -0.26}, "top_over_its_two_ends_eV": {"r²SCAN": [0.07, 0.07]}, "top_over_the_lowest_form_eV": {"r²SCAN": 0.07}}], "lowest_route_in_any_direction": {"hops_in_a_repeat": 2, "repeat_A": 5.46, "highest_hop": 1, "migration_barrier_eV": {"r²SCAN": 0.07, "PBEsol": 0.05, "RPBE": 0.06}}}], "at_the_boundary": [{"defect": "the Mo vacancy", "searched": {"PET-MAD": {"starts": 44, "forms": 17, "paths": 170}, "r²SCAN": {"forms": 6, "paths": 5, "further_tops_looked_at": 8}}, "forms": [{"form": "A", "emptiest_Mo_site_before_it_was_emptied": {"height_A": 1.17, "neighbours_A": {"Mo": [2.7, 2.7, 2.7, 2.71, 2.73, 2.73, 2.74, 2.77, 3.13, 3.14, 3.15, 3.16, 3.22]}, "next_atom_beyond_those_A": 3.8, "Voronoi_volume_A3": 15.8}, "nearest_atom_to_that_site_now_A": 2.55, "over_the_lowest_form_eV": {"r²SCAN": 0.0}}, {"form": "B", "emptiest_Mo_site_before_it_was_emptied": {"height_A": 1.18, "neighbours_A": {"Mo": [2.7, 2.7, 2.7, 2.71, 2.73, 2.73, 2.75, 2.8, 3.12, 3.14, 3.14, 3.15, 3.16]}, "next_atom_beyond_those_A": 3.79, "Voronoi_volume_A3": 15.8}, "nearest_atom_to_that_site_now_A": 2.55, "over_the_lowest_form_eV": {"r²SCAN": 0.02}}, {"form": "C", "emptiest_Mo_site_before_it_was_emptied": {"height_A": 1.19, "neighbours_A": {"Mo": [2.7, 2.71, 2.71, 2.71, 2.73, 2.73, 2.74, 2.77, 3.13, 3.14, 3.15, 3.16, 3.22]}, "next_atom_beyond_those_A": 3.79, "Voronoi_volume_A3": 15.8}, "nearest_atom_to_that_site_now_A": 2.53, "over_the_lowest_form_eV": {"r²SCAN": 0.02}}, {"form": "D", "emptiest_Mo_site_before_it_was_emptied": {"height_A": 1.19, "neighbours_A": {"Mo": [2.7, 2.7, 2.71, 2.71, 2.73, 2.73, 2.75, 2.8, 3.12, 3.14, 3.14, 3.15, 3.16]}, "next_atom_beyond_those_A": 3.8, "Voronoi_volume_A3": 15.8}, "nearest_atom_to_that_site_now_A": 2.53, "over_the_lowest_form_eV": {"r²SCAN": 0.03}}, {"form": "E", "emptiest_Mo_site_before_it_was_emptied": {"height_A": 1.11, "neighbours_A": {"Mo": [2.73, 2.73, 2.74, 2.75, 2.75, 2.76, 2.77, 2.8, 3.14, 3.16, 3.16, 3.17, 3.18, 3.22]}, "next_atom_beyond_those_A": 4.46, "Voronoi_volume_A3": 16.1}, "nearest_atom_to_that_site_now_A": 2.54, "over_the_lowest_form_eV": {"r²SCAN": 0.44}}], "formation_energy_eV": {"r²SCAN": 2.7, "PBEsol": 2.68, "RPBE": 2.46}, "main_hops": [{"hop": 1, "between_forms": ["A", "B"], "atoms_that_move_A": [["Mo", 2.59]], "Mo_at_the_top": {"height_A": 1.13, "neighbours_A": {"Mo": [2.63, 2.66, 2.69, 2.72, 2.73, 2.76]}, "next_atom_beyond_those_A": 3.09, "Voronoi_volume_A3": 18.9, "Bader_charge_e": 0.09}, "top_over_its_two_ends_eV": {"r²SCAN": [0.89, 0.87]}, "top_over_the_lowest_form_eV": {"r²SCAN": 0.89}}, {"hop": 2, "between_forms": ["C", "D"], "atoms_that_move_A": [["Mo", 2.61]], "Mo_at_the_top": {"height_A": 1.17, "neighbours_A": {"Mo": [2.63, 2.65, 2.68, 2.73, 2.74, 2.75]}, "next_atom_beyond_those_A": 3.1, "Voronoi_volume_A3": 18.9, "Bader_charge_e": 0.09}, "top_over_its_two_ends_eV": {"r²SCAN": [0.89, 0.88]}, "top_over_the_lowest_form_eV": {"r²SCAN": 0.91}}, {"hop": 3, "between_forms": ["C", "C"], "atoms_that_move_A": [["Mo", 2.64]], "Mo_at_the_top": {"height_A": 1.1, "neighbours_A": {"Mo": [2.6, 2.66, 2.67, 2.82, 2.84, 2.85, 2.94, 3.0, 3.13]}, "next_atom_beyond_those_A": 3.45, "Voronoi_volume_A3": 18.8, "Bader_charge_e": 0.06}, "top_over_its_two_ends_eV": {"r²SCAN": [0.94, 0.94]}, "top_over_the_lowest_form_eV": {"r²SCAN": 0.96}}, {"hop": 4, "between_forms": ["A", "D"], "atoms_that_move_A": [["Mo", 2.38]], "Mo_at_the_top": {"height_A": 0.12, "neighbours_A": {"Mo": [2.59, 2.61, 2.76, 2.77, 2.78, 2.91, 3.19]}, "next_atom_beyond_those_A": 3.26, "Voronoi_volume_A3": 19.8, "Bader_charge_e": 0.16}, "top_over_its_two_ends_eV": {"r²SCAN": [1.16, 1.13]}, "top_over_the_lowest_form_eV": {"r²SCAN": 1.16}}, {"hop": 5, "between_forms": ["C", "B"], "atoms_that_move_A": [["Mo", 2.39]], "Mo_at_the_top": {"height_A": 0.18, "neighbours_A": {"Mo": [2.59, 2.61, 2.77, 2.77, 2.78, 2.93, 3.18]}, "next_atom_beyond_those_A": 3.26, "Voronoi_volume_A3": 19.8, "Bader_charge_e": 0.16}, "top_over_its_two_ends_eV": {"r²SCAN": [1.14, 1.15]}, "top_over_the_lowest_form_eV": {"r²SCAN": 1.16}}], "lowest_route_along_[1-12]": {"hops_in_a_repeat": 4, "repeat_A": {"[1-12]": 7.72, "[1-1-1]": 0.0}, "highest_hop": 5, "migration_barrier_eV": {"r²SCAN": 1.16, "PBEsol": 1.03, "RPBE": 0.99}}, "lowest_route_along_[1-1-1]": {"hops_in_a_repeat": 1, "repeat_A": {"[1-12]": 0.0, "[1-1-1]": 2.73}, "highest_hop": 3, "migration_barrier_eV": {"r²SCAN": 0.96, "PBEsol": 0.89, "RPBE": 0.85}}}, {"defect": "the Mo interstitial", "searched": {"PET-MAD": {"starts": 192, "forms": 46, "paths": 1134}, "r²SCAN": {"forms": 16, "paths": 6, "further_tops_looked_at": 11}}, "forms": [{"form": "A", "Mo_atom_farthest_off_a_site": {"height_A": 0.68, "neighbours_A": {"Mo": [2.19, 2.2]}, "next_atom_beyond_those_A": 2.43, "Voronoi_volume_A3": 13.7, "from_the_nearest_Mo_site_A": 1.4, "Bader_charge_e": -0.23}, "host_atoms_well_off_their_sites": 2, "over_the_lowest_form_eV": {"r²SCAN": 0.0}}, {"form": "B", "Mo_atom_farthest_off_a_site": {"height_A": 0.86, "neighbours_A": {"Mo": [2.19, 2.29]}, "next_atom_beyond_those_A": 2.6, "Voronoi_volume_A3": 14.3, "from_the_nearest_Mo_site_A": 1.24, "Bader_charge_e": -0.17}, "host_atoms_well_off_their_sites": 2, "over_the_lowest_form_eV": {"r²SCAN": 0.01}}, {"form": "C", "Mo_atom_farthest_off_a_site": {"height_A": 0.89, "neighbours_A": {"Mo": [2.19, 2.29]}, "next_atom_beyond_those_A": 2.6, "Voronoi_volume_A3": 14.3, "from_the_nearest_Mo_site_A": 1.21, "Bader_charge_e": -0.17}, "host_atoms_well_off_their_sites": 2, "over_the_lowest_form_eV": {"r²SCAN": 0.01}}, {"form": "D", "Mo_atom_farthest_off_a_site": {"height_A": 2.74, "neighbours_A": {"Mo": [2.28, 2.32, 2.42, 2.43, 2.48, 2.58]}, "next_atom_beyond_those_A": 2.85, "Voronoi_volume_A3": 13.2, "from_the_nearest_Mo_site_A": 1.53, "Bader_charge_e": -0.38}, "host_atoms_well_off_their_sites": 7, "over_the_lowest_form_eV": {"r²SCAN": 0.01}}, {"form": "E", "Mo_atom_farthest_off_a_site": {"height_A": 1.64, "neighbours_A": {"Mo": [2.27, 2.32, 2.41, 2.44, 2.5, 2.6, 2.83]}, "next_atom_beyond_those_A": 3.05, "Voronoi_volume_A3": 13.3, "from_the_nearest_Mo_site_A": 1.45, "Bader_charge_e": -0.35}, "host_atoms_well_off_their_sites": 8, "over_the_lowest_form_eV": {"r²SCAN": 0.06}}, {"form": "F", "Mo_atom_farthest_off_a_site": {"height_A": 0.78, "neighbours_A": {"Mo": [2.2, 2.24]}, "next_atom_beyond_those_A": 2.47, "Voronoi_volume_A3": 13.8, "from_the_nearest_Mo_site_A": 1.17, "Bader_charge_e": -0.21}, "host_atoms_well_off_their_sites": 2, "over_the_lowest_form_eV": {"r²SCAN": 0.11}}, {"form": "G", "Mo_atom_farthest_off_a_site": {"height_A": 1.01, "neighbours_A": {"Mo": [2.24, 2.24]}, "next_atom_beyond_those_A": 2.68, "Voronoi_volume_A3": 14.5, "from_the_nearest_Mo_site_A": 1.17, "Bader_charge_e": -0.14}, "host_atoms_well_off_their_sites": 2, "over_the_lowest_form_eV": {"r²SCAN": 0.13}}, {"form": "H", "Mo_atom_farthest_off_a_site": {"height_A": 0.31, "neighbours_A": {"Mo": [2.25, 2.32, 2.42, 2.59, 2.68, 2.69, 2.76]}, "next_atom_beyond_those_A": 2.87, "Voronoi_volume_A3": 13.9, "from_the_nearest_Mo_site_A": 1.34, "Bader_charge_e": -0.27}, "host_atoms_well_off_their_sites": 2, "over_the_lowest_form_eV": {"r²SCAN": 0.13}}, {"form": "I", "Mo_atom_farthest_off_a_site": {"height_A": 0.47, "neighbours_A": {"Mo": [2.25, 2.32, 2.49, 2.66, 2.68, 2.74, 2.75]}, "next_atom_beyond_those_A": 3.01, "Voronoi_volume_A3": 14.1, "from_the_nearest_Mo_site_A": 1.44, "Bader_charge_e": -0.24}, "host_atoms_well_off_their_sites": 6, "over_the_lowest_form_eV": {"r²SCAN": 0.14}}, {"form": "J", "Mo_atom_farthest_off_a_site": {"height_A": 0.59, "neighbours_A": {"Mo": [2.27, 2.36, 2.45, 2.69, 2.7, 2.76, 2.8]}, "next_atom_beyond_those_A": 2.94, "Voronoi_volume_A3": 14.3, "from_the_nearest_Mo_site_A": 1.51, "Bader_charge_e": -0.21}, "host_atoms_well_off_their_sites": 7, "over_the_lowest_form_eV": {"r²SCAN": 0.15}}], "formation_energy_eV": {"r²SCAN": 6.54, "PBEsol": 6.62, "RPBE": 6.23}, "main_hops": [{"hop": 1, "between_forms": ["J", "I"], "atoms_that_move_A": [["Mo", 2.57], ["Mo", 2.57], ["Mo", 0.88]], "Mo_at_the_top": {"height_A": 3.1, "neighbours_A": {"Mo": [2.29, 2.35, 2.38, 2.57, 2.64, 2.64, 2.7]}, "next_atom_beyond_those_A": 3.24, "Voronoi_volume_A3": 14.1, "Bader_charge_e": -0.26}, "top_over_its_two_ends_eV": {"r²SCAN": [0.05, 0.06]}, "top_over_the_lowest_form_eV": {"r²SCAN": 0.2}}, {"hop": 2, "between_forms": ["F", "F"], "atoms_that_move_A": [["Mo", 0.95]], "Mo_at_the_top": {"height_A": 1.21, "neighbours_A": {"Mo": [2.19, 2.23]}, "next_atom_beyond_those_A": 2.57, "Voronoi_volume_A3": 14.0, "Bader_charge_e": -0.16}, "top_over_its_two_ends_eV": {"r²SCAN": [0.1, 0.1]}, "top_over_the_lowest_form_eV": {"r²SCAN": 0.21}}, {"hop": 3, "between_forms": ["I", "J"], "atoms_that_move_A": [["Mo", 2.17], ["Mo", 2.06], ["Mo", 0.93], ["Mo", 0.85]], "Mo_at_the_top": {"height_A": 1.32, "neighbours_A": {"Mo": [2.29, 2.35, 2.37, 2.59, 2.64, 2.65, 2.68]}, "next_atom_beyond_those_A": 3.22, "Voronoi_volume_A3": 14.1, "Bader_charge_e": -0.25}, "top_over_its_two_ends_eV": {"r²SCAN": [0.09, 0.08]}, "top_over_the_lowest_form_eV": {"r²SCAN": 0.23}}], "lowest_route_along_[1-12]": {"highest_hop": 3, "migration_barrier_eV": {"r²SCAN": 0.23, "PBEsol": 0.14, "RPBE": 0.13}}, "lowest_route_along_[1-1-1]": {"hops_in_a_repeat": 1, "repeat_A": {"[1-12]": 0.0, "[1-1-1]": 2.73}, "highest_hop": 2, "migration_barrier_eV": {"r²SCAN": 0.21, "PBEsol": 0.21, "RPBE": 0.2}}}], "result": {"in the perfect crystal": {"carried_in_r²SCAN_by": "the Mo vacancy", "activation_energy_eV": {"r²SCAN": 4.42, "PBEsol": 4.22, "RPBE": 3.95}}, "along [1-12]": {"carried_in_r²SCAN_by": "the Mo vacancy", "activation_energy_eV": {"r²SCAN": 3.87, "PBEsol": 3.71, "RPBE": 3.45}}, "along [1-1-1]": {"carried_in_r²SCAN_by": "the Mo vacancy", "activation_energy_eV": {"r²SCAN": 3.67, "PBEsol": 3.57, "RPBE": 3.31}}, "easiest_direction_less_the_perfect_crystal_eV": {"r²SCAN": -0.75, "PBEsol": -0.65, "RPBE": -0.64}, "agreement": "The methods agree on the sign. In r²SCAN, PBEsol and RPBE the activation energy is lower along the boundary. They span 0.11 eV, or 15% of the largest.", "log10_rates": {"about": "The common logarithm of (kT/h) exp(−E/kT), per second, with that activation energy as E. The prefactor is assumed, and entropies and correlation are left out, so it may be off by a few powers of ten.", "at_100_C": {"easiest direction": {"r²SCAN": -36.7, "PBEsol": -35.3, "RPBE": -31.8, "spread": 4.9}, "perfect crystal": {"r²SCAN": -46.8, "PBEsol": -44.1, "RPBE": -40.5, "spread": 6.3}}, "at_400_C": {"easiest direction": {"r²SCAN": -14.3, "PBEsol": -13.6, "RPBE": -11.6, "spread": 2.7}, "perfect crystal": {"r²SCAN": -19.9, "PBEsol": -18.4, "RPBE": -16.4, "spread": 3.5}}}}, "structures": {"of": "the Mo vacancy, at the boundary, relaxed in r²SCAN", "cell_A": [[7.7178, 5.4573, 0.0], [-7.7178, 5.4573, 0.0], [-1.2939, -1.0299, 29.1011]], "boundary_at_z_A": 14.55, "symbols": "Mo Mo Mo Mo Mo Mo Mo Mo Mo Mo Mo Mo Mo Mo Mo Mo Mo Mo Mo Mo Mo Mo Mo Mo Mo Mo Mo Mo Mo Mo Mo Mo Mo Mo Mo Mo Mo Mo Mo Mo Mo Mo Mo Mo Mo Mo Mo Mo Mo Mo Mo Mo Mo Mo Mo Mo Mo Mo Mo Mo Mo Mo Mo Mo Mo Mo Mo Mo Mo Mo Mo Mo Mo Mo Mo Mo Mo Mo Mo Mo Mo Mo Mo Mo Mo Mo Mo Mo Mo Mo Mo Mo Mo Mo Mo Mo Mo Mo Mo Mo Mo Mo Mo Mo Mo Mo Mo Mo Mo Mo Mo Mo Mo Mo Mo Mo Mo Mo Mo Mo Mo Mo Mo Mo Mo Mo Mo Mo Mo Mo Mo Mo Mo Mo Mo Mo Mo Mo Mo Mo Mo Mo Mo Mo Mo Mo Mo Mo Mo Mo Mo Mo Mo Mo Mo", "lowest_form_A": [[3.86, 1.38, 0.01], [6.44, 2.28, 0.08], [1.28, 0.44, 0.08], [3.84, 1.32, 26.81], [1.29, -0.52, 26.82], [6.42, 0.38, 26.88], [3.86, 4.11, 0.01], [6.44, 5.01, 0.08], [1.28, 3.16, 0.08], [3.84, 4.05, 26.81], [1.29, 2.2, 26.82], [6.42, 3.11, 26.88], [3.86, 6.83, 0.01], [6.44, 7.74, 0.08], [1.28, 5.89, 0.08], [3.84, 6.77, 26.81], [1.29, 4.93, 26.82], [6.42, 5.84, 26.88], [3.86, 9.56, 0.01], [6.44, 10.47, 0.08], [1.28, 8.62, 0.08], [3.84, 9.5, 26.81], [1.29, 7.66, 26.82], [6.42, 8.56, 26.88], [5.15, 0.45, 2.28], [2.58, 2.28, 2.28], [0.0, 1.36, 2.29], [3.86, 1.37, 4.5], [1.29, 0.46, 4.51], [6.43, 2.28, 4.51], [5.15, 0.46, 6.75], [0.01, 1.37, 6.75], [2.58, 2.28, 6.74], [1.3, 0.46, 8.98], [6.44, 2.29, 8.98], [3.87, 1.38, 8.98], [0.01, 1.38, 11.19], [2.56, 2.27, 11.22], [5.15, 0.46, 11.2], [6.45, -0.42, 13.39], [3.85, 1.34, 13.47], [-0.01, 1.29, 15.65], [5.11, -0.53, 15.74], [2.51, 0.36, 15.61], [6.41, 0.37, 17.92], [1.27, -0.52, 17.91], [3.83, 1.29, 17.92], [-0.01, 1.29, 20.14], [2.55, 0.38, 20.14], [5.13, -0.52, 20.15], [1.27, -0.53, 22.38], [3.85, 1.3, 22.38], [6.42, 0.38, 22.39], [2.56, 0.39, 24.6], [-0.01, 1.3, 24.61], [5.14, -0.53, 24.61], [5.15, 3.18, 2.28], [2.58, 5.01, 2.28], [0.0, 4.09, 2.29], [3.86, 4.1, 4.51], [1.29, 3.18, 4.51], [6.43, 5.01, 4.51], [5.15, 3.19, 6.74], [0.0, 4.1, 6.74], [2.58, 5.01, 6.74], [1.3, 3.19, 8.97], [6.43, 5.01, 8.97], [3.86, 4.1, 8.98], [0.01, 4.11, 11.19], [2.58, 5.02, 11.2], [5.15, 3.19, 11.2], [6.45, 2.32, 13.38], [1.28, 3.13, 13.38], [3.85, 4.08, 13.45], [-0.01, 4.03, 15.67], [5.11, 2.19, 15.72], [2.56, 3.09, 15.74], [6.41, 3.1, 17.93], [1.26, 2.19, 17.91], [3.85, 4.01, 17.94], [-0.02, 4.02, 20.14], [2.56, 3.1, 20.15], [5.13, 2.2, 20.15], [1.27, 2.2, 22.38], [3.85, 4.03, 22.38], [6.42, 3.11, 22.39], [2.56, 3.12, 24.6], [-0.01, 4.03, 24.61], [5.14, 2.2, 24.61], [5.15, 5.91, 2.28], [2.58, 7.74, 2.28], [0.0, 6.82, 2.29], [3.86, 6.82, 4.5], [1.29, 5.91, 4.51], [6.43, 7.74, 4.51], [5.15, 5.92, 6.75], [0.0, 6.83, 6.74], [2.58, 7.74, 6.74], [1.3, 5.92, 8.97], [6.44, 7.74, 8.98], [3.86, 6.83, 8.98], [0.01, 6.83, 11.19], [2.58, 7.74, 11.21], [5.15, 5.92, 11.2], [6.48, 5.06, 13.39], [1.28, 5.91, 13.4], [3.86, 6.8, 13.45], [-0.01, 6.75, 15.68], [5.12, 4.92, 15.72], [2.57, 5.82, 15.75], [6.42, 5.83, 17.92], [1.27, 4.93, 17.93], [3.85, 6.74, 17.94], [-0.02, 6.75, 20.15], [2.56, 5.84, 20.15], [5.14, 4.93, 20.15], [1.27, 4.93, 22.38], [3.85, 6.76, 22.38], [6.42, 5.84, 22.39], [2.56, 5.85, 24.6], [-0.01, 6.76, 24.61], [5.14, 4.93, 24.61], [5.15, 8.64, 2.28], [2.58, 10.46, 2.28], [0.0, 9.55, 2.29], [3.86, 9.55, 4.5], [1.29, 8.64, 4.51], [6.44, 10.47, 4.51], [5.15, 8.65, 6.74], [0.0, 9.56, 6.74], [2.58, 10.47, 6.75], [1.29, 8.65, 8.98], [6.43, 10.47, 8.98], [3.86, 9.56, 8.99], [0.03, 9.59, 11.22], [2.58, 10.48, 11.22], [5.15, 8.65, 11.2], [6.47, 7.75, 13.37], [1.28, 8.68, 13.39], [3.87, 9.54, 13.43], [-0.03, 9.48, 15.68], [5.13, 7.66, 15.73], [2.56, 8.55, 15.73], [6.42, 8.56, 17.92], [1.27, 7.66, 17.93], [3.83, 9.48, 17.92], [-0.02, 9.48, 20.14], [2.56, 8.57, 20.15], [5.13, 7.66, 20.15], [1.27, 7.66, 22.38], [3.85, 9.48, 22.38], [6.42, 8.57, 22.39], [2.56, 8.57, 24.6], [-0.01, 9.49, 24.61], [5.14, 7.66, 24.61]], "top_of_the_easiest_route_A": [[3.86, 1.38, 0.01], [6.44, 2.28, 0.08], [1.28, 0.44, 0.08], [3.84, 1.32, 26.81], [1.29, -0.52, 26.82], [6.42, 0.38, 26.88], [3.86, 4.11, 0.01], [6.44, 5.01, 0.08], [1.28, 3.16, 0.08], [3.84, 4.05, 26.81], [1.29, 2.2, 26.82], [6.42, 3.11, 26.88], [3.86, 6.83, 0.01], [6.44, 7.74, 0.08], [1.28, 5.89, 0.08], [3.84, 6.77, 26.81], [1.29, 4.93, 26.82], [6.42, 5.84, 26.88], [3.86, 9.56, 0.01], [6.44, 10.47, 0.08], [1.28, 8.62, 0.08], [3.84, 9.5, 26.81], [1.29, 7.66, 26.82], [6.42, 8.56, 26.88], [5.14, 0.48, 2.28], [2.57, 2.31, 2.28], [-0.01, 1.39, 2.29], [3.84, 1.42, 4.5], [1.27, 0.51, 4.51], [6.42, 2.34, 4.51], [5.12, 0.54, 6.74], [-0.02, 1.45, 6.75], [2.55, 2.36, 6.74], [1.25, 0.58, 8.97], [6.4, 2.4, 8.98], [3.83, 1.48, 8.98], [-0.04, 1.51, 11.21], [2.53, 2.42, 11.2], [5.12, 0.61, 11.19], [6.39, -0.23, 13.44], [1.22, 0.63, 13.44], [3.8, 1.52, 13.39], [-0.13, 1.31, 15.69], [2.55, 0.15, 15.72], [6.39, 0.25, 17.92], [1.24, -0.64, 17.91], [3.85, 1.12, 17.89], [-0.02, 1.2, 20.15], [2.54, 0.29, 20.16], [5.12, -0.61, 20.16], [1.27, -0.58, 22.38], [3.84, 1.24, 22.38], [6.41, 0.33, 22.39], [2.56, 0.36, 24.6], [-0.02, 1.27, 24.61], [5.13, -0.56, 24.61], [5.14, 3.21, 2.28], [2.57, 5.04, 2.28], [-0.01, 4.12, 2.29], [3.84, 4.15, 4.51], [1.27, 3.24, 4.51], [6.42, 5.07, 4.51], [5.12, 3.28, 6.74], [-0.02, 4.18, 6.75], [2.55, 5.09, 6.75], [1.26, 3.31, 8.98], [6.4, 5.12, 8.98], [3.83, 4.21, 8.98], [-0.04, 4.23, 11.21], [2.55, 5.16, 11.22], [5.11, 3.33, 11.19], [6.39, 2.48, 13.41], [1.23, 3.35, 13.4], [3.82, 4.25, 13.44], [0.04, 3.96, 15.72], [5.09, 2.04, 15.72], [2.54, 2.89, 15.72], [6.39, 2.99, 17.93], [1.25, 2.08, 17.92], [3.83, 3.89, 17.93], [-0.02, 3.94, 20.16], [2.56, 3.01, 20.14], [5.12, 2.11, 20.15], [1.26, 2.15, 22.38], [3.84, 3.97, 22.38], [6.41, 3.06, 22.38], [2.56, 3.09, 24.6], [-0.01, 4.0, 24.62], [5.13, 2.17, 24.61], [5.14, 5.94, 2.28], [2.57, 7.77, 2.28], [-0.01, 6.85, 2.29], [3.84, 6.88, 4.51], [1.27, 5.97, 4.51], [6.42, 7.79, 4.51], [5.12, 6.0, 6.74], [-0.02, 6.91, 6.75], [2.55, 7.82, 6.75], [1.26, 6.03, 8.98], [6.4, 7.85, 8.99], [3.83, 6.94, 8.99], [-0.03, 6.97, 11.21], [2.55, 7.88, 11.22], [5.1, 6.07, 11.23], [6.4, 5.18, 13.39], [1.26, 6.09, 13.43], [3.86, 7.01, 13.54], [-0.08, 6.65, 15.73], [5.11, 4.79, 15.74], [2.57, 5.64, 15.76], [6.37, 5.74, 17.92], [1.27, 4.82, 17.95], [3.86, 6.66, 17.9], [-0.03, 6.66, 20.15], [2.55, 5.75, 20.14], [5.12, 4.84, 20.15], [1.27, 4.87, 22.38], [3.84, 6.7, 22.38], [6.41, 5.78, 22.39], [2.56, 5.82, 24.6], [-0.02, 6.73, 24.61], [5.14, 4.9, 24.61], [5.14, 8.67, 2.28], [2.57, 10.5, 2.28], [-0.01, 9.58, 2.29], [3.84, 9.61, 4.51], [1.27, 8.7, 4.51], [6.42, 10.52, 4.51], [5.12, 8.73, 6.74], [-0.02, 9.64, 6.74], [2.55, 10.55, 6.74], [1.26, 8.76, 8.98], [6.4, 10.58, 8.99], [3.83, 9.67, 8.98], [-0.03, 9.7, 11.19], [2.53, 10.6, 11.2], [5.12, 8.79, 11.23], [6.35, 7.91, 13.49], [1.25, 8.82, 13.42], [3.81, 9.76, 13.4], [-0.08, 9.42, 15.71], [5.08, 9.46, 15.65], [2.5, 8.31, 15.71], [6.42, 8.48, 17.96], [1.24, 7.54, 17.94], [3.8, 9.32, 17.98], [-0.04, 9.4, 20.14], [2.54, 8.49, 20.15], [5.12, 7.57, 20.16], [1.26, 7.6, 22.38], [3.84, 9.43, 22.39], [6.41, 8.51, 22.39], [2.56, 8.54, 24.6], [-0.02, 9.46, 24.62], [5.13, 7.63, 24.61]]}, "run_times": ["search for forms and paths on the learned potential PET-MAD, 3 runs (129 to 157 atoms): 23 to 4,571 s each on 16 vCPUs (AMD EPYC, Intel Xeon).", "r²SCAN relaxations of forms, paths and saddles in the DFT code, 64 runs (127 to 157 atoms): 190 to 12,611 s each on 8 vCPUs (AMD EPYC, AMD EPYC 9755, Intel Xeon).", "search for forms and paths on the learned potential PET-MAD, 26 runs (127 to 157 atoms): 2 to 1,625 s each on 8 vCPUs (AMD EPYC, Intel Xeon).", "r²SCAN single point, with a search for lower electronic states, in the DFT code, 25 runs (127 to 157 atoms): 33 to 66 s each on one H200.", "PBEsol stresses of the perfect crystal, for its lattice, in the DFT code (1 atoms): 5 s on 16 vCPUs (AMD EPYC).", "PBEsol single point, with a search for lower electronic states, in the DFT code, 12 runs (127 to 157 atoms): 22 to 30 s each on one H200.", "RPBE stresses of the perfect crystal, for its lattice, in the DFT code (1 atoms): 4 s on 16 vCPUs (AMD EPYC).", "RPBE single point, with a search for lower electronic states, in the DFT code, 12 runs (127 to 157 atoms): 15 to 33 s each on one H200.", "PBEsol single point, with a search for lower electronic states, in the DFT code, 4 runs (129 to 156 atoms): 21 to 23 s each on one H100.", "r²SCAN single point, with a search for lower electronic states, in the DFT code, 4 runs (127 to 129 atoms): 32 to 34 s each on one H100.", "RPBE single point, with a search for lower electronic states, in the DFT code, 4 runs (127 to 129 atoms): 17 to 18 s each on one H100.", "r²SCAN relaxations of forms, paths and saddles in the DFT code, 2 runs (129 atoms): 15 to 31 s each on one H100.", "r²SCAN single point, with a search for lower electronic states, in the DFT code (128 atoms): 265 s on 16 vCPUs (AMD EPYC).", "PBEsol single point, with a search for lower electronic states, in the DFT code (128 atoms): 143 s on 16 vCPUs (AMD EPYC).", "RPBE single point, with a search for lower electronic states, in the DFT code (128 atoms): 108 s on 16 vCPUs (AMD EPYC)."]}